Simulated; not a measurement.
{"formula": "Y2O2(CO3)", "space_group": "C2/c", "property": "orbital make-up of the electronic states", "method": {"name": "r²SCAN, with Löwdin's projections of the states", "program": "our DFT code", "known_error": "In our tests on 61 crystals, our DFT code and VASP agreed within 0.05 eV on a centre and 1 point on a share nine times in ten, but another choice of orbitals often changes a share by 10 to 60% of itself, and typically moves a centre by 0.1 eV, or by 0.3 for an early metal's d and 0.7 for a metal's p."}, "notes": ["Our DFT code projects the states on free atoms' orbitals, made orthogonal by Löwdin's method, and our own script averages over energy, so counts and shares are approximate.", "A shell's centre is the mean energy of the middle 80% of its filled states, over all its element's atoms, and its marks are the means around their 10% and 90% points. Its count includes its share of the bonds, so a formally empty shell has one too.", "What a shell has below the lowest energy that is counted, as in the 2s bands of N, O and F, is left out, so its count can be short.", "Energies are from the valence-band top, and states are counted down to −12 eV. A shell may have gaps between its marks, so its centre is a mean and needn't be a level. Weight in a distant band can pull a mark far out, and the centre too.", "The shares of the highest filled and the lowest empty state are means over any states that are degenerate with them. Those within 0.3 eV can differ, since a flatter band nearby can outweigh that state.", "The rest of the states lies in shells that aren't named, such as most elements' outer s, or in no orbital, as between the atoms. Most metals' empty p shells aren't projected on, so their neighbours' counts and shares take in part of that weight.", "The d shell of Y is wide enough to take in part of the neighbours' states, so its weight in the filled states can be too high.", "The remaining notes are on the crystal's structure and ground state.", "The gap in r²SCAN is typically 20 to 30% too narrow, by our tests."], "values": {"filled_shells": {"Y 4d": {"electrons_per_atom": 1.2, "centre_eV": -2.23, "lower_mark_eV": -5.9, "upper_mark_eV": -0.7}, "C 2p": {"electrons_per_atom": 1.4, "centre_eV": -6.36, "lower_mark_eV": -7.0, "upper_mark_eV": -5.2}, "O 2p": {"electrons_per_atom": 4.8, "centre_eV": -2.35, "lower_mark_eV": -6.9, "upper_mark_eV": -0.4}}, "shares_within_0.3_eV_of_the_valence_band_top_percent": {"O 2p": 95, "Y 4d": 3, "the rest": 2}, "shares_within_0.3_eV_of_the_conduction_band_bottom_percent": {"Y 4d": 81, "O 2p": 13, "C 2p": 3, "the rest": 3}, "shares_of_the_highest_filled_state_percent": {"O 2p": 96, "Y 4d": 2, "the rest": 2}, "shares_of_the_lowest_empty_state_percent": {"Y 4d": 84, "O 2p": 11, "C 2p": 2, "the rest": 3}}, "structure": {"cell": {"a": 11.554, "b": 6.675, "c": 15.57, "beta": 104.47}, "sites": [["Y", "8f", 0.0525, 0.0901, 0.4078], ["Y", "8f", 0.113, 0.4192, 0.5969], ["Y", "8f", 0.2147, 0.4215, 0.9087], ["C", "4e", 0, 0.7943, 0.25], ["C", "8f", 0.1882, 0.2279, 0.2498], ["O", "4e", 0, 0.9847, 0.25], ["O", "8f", 0.0241, 0.2988, 0.8245], ["O", "8f", 0.0685, 0.4138, 0.4509], ["O", "8f", 0.104, 0.078, 0.5617], ["O", "8f", 0.1131, 0.2797, 0.178], ["O", "8f", 0.1726, 0.2687, 0.3268], ["O", "8f", 0.218, 0.3674, 0.7544], ["O", "8f", 0.2281, 0.0864, 0.9377]], "relaxed_in": "r²SCAN", "starting_structure": "a guess, made by putting other elements into another crystal's structure, and relaxing or resizing it with learned potentials"}, "ground_state": {"method": "r²SCAN", "program": "our DFT code", "energy_above_hull_meV_per_atom": 0, "magnetic_order": "none"}, "run_times": {"this_property": ["Our DFT code, r²SCAN single point with density of states (48 atoms, 5×5×5 k-mesh, 10×10×10 k-mesh for the density of states): 11 min on 16 vCPUs (AMD EPYC)."]}}